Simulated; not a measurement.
{"property": "segregation of a dopant, solute or vacancy to a planar fault", "host": "ZnO", "host_structure": "wurtzite", "fault": "prismatic stacking fault on (1 1 -2 0), with a shift of 1/2[1 -1 0 1]", "guest": "Na on a site of Zn, at a charge of −1", "series": ["Guests on sites of Zn at the prismatic stacking fault on (1 1 -2 0), with a shift of 1/2[1 -1 0 1] in wurtzite ZnO"], "definition": "A segregation energy is that of the cell with the guest at a site, less that with it at the reference, 12.2 Å from the fault's middle. A negative one means that the fault binds the guest. The cell has a uniform background of opposite charge, and no free carriers. The record is for this charge alone, which needn't be the stable one.", "method": "r²SCAN, with plane waves and PAW, in a fixed periodic cell of 240 sites, in which the faults lie 24 Å apart and the guest 10.4 Å from its images. The learned potential PET-MAD, which knows no charge, relaxed 24 starts, with the guest or its neighbours pushed off each site. r²SCAN relaxed every atom, from each ideal site, shaken and without symmetry. The plane waves faded out smoothly about a cutoff of 540 eV, with Gaussian smearing of 0.01 eV, and energies are taken to zero width. The k-mesh was 2×2×1, shifted off Γ. The DFT code's search for lower electronic states ran on each final structure, and included magnetic ones. HSE06 and PBEsol repeated the main sites as single points on r²SCAN's structures, at 510 and 510 eV. The structures were scaled by 0.999 for PBEsol, which brings the pure host to that functional's own volume. There is no spin–orbit coupling, and no vibration or temperature. Neighbours are listed out to 2.40 Å, or to 1.22 times the nearest one's distance if that is more.", "known_errors": "No segregation energy has been checked against a measurement. Wider or longer cells moved ten guests' energies by 0.003 eV (3%) on average, and at most by 0.019. A search with about three times the starts, and harder shakes, changed one of 32 cases drawn at random by over 0.01 eV: an interstitial H, by 0.08. None of those guests had a lone pair.", "segregation_energy_on_the_site_nearest_the_fault's_middle_eV": {"r2SCAN": -0.156, "HSE06": -0.136, "PBEsol": -0.131}, "agreement": "The methods agree on the sign. They span 0.025, or 18% of their mean size.", "sites": [{"height_ang": 0.93, "segregation_energy_eV": {"r2SCAN": -0.156, "HSE06": -0.136, "PBEsol": -0.131}, "r2SCAN": {"without_the_guest": {"neighbours_ang": "1 O at 1.932, 1 O at 1.970, 1 O at 1.975, 1 O at 2.062", "bader_charge_e": 1.28}, "neighbours_ang": "1 O at 2.157, 1 O at 2.187, 1 O at 2.219, 1 O at 2.373", "move_off_the_site_ang": 0.15, "bader_charge_e": 0.86, "gap_on_a_mesh_that_misses_the_band_edges_eV": 1.82}}, {"height_ang": 2.52, "segregation_energy_eV": {"r2SCAN": 0.133, "HSE06": 0.142, "PBEsol": 0.127}, "r2SCAN": {"without_the_guest": {"neighbours_ang": "1 O at 1.936, 1 O at 1.971, 2 O at 1.976", "bader_charge_e": 1.3}, "neighbours_ang": "1 O at 2.133, 1 O at 2.172, 2 O at 2.186", "move_off_the_site_ang": 0.07, "bader_charge_e": 0.86, "gap_on_a_mesh_that_misses_the_band_edges_eV": 1.86}}, {"height_ang": 4.15, "segregation_energy_eV": {"r2SCAN": -0.003}, "r2SCAN": {"without_the_guest": {"neighbours_ang": "2 O at 1.970, 2 O at 1.975", "bader_charge_e": 1.29}, "neighbours_ang": "3 O at 2.183, 1 O at 2.202", "move_off_the_site_ang": 0.06, "bader_charge_e": 0.86, "gap_on_a_mesh_that_misses_the_band_edges_eV": 1.87}}, {"height_ang": -5.77, "segregation_energy_eV": {"r2SCAN": 0.012}, "r2SCAN": {"without_the_guest": {"neighbours_ang": "3 O at 1.970, 1 O at 1.979", "bader_charge_e": 1.29}, "neighbours_ang": "3 O at 2.183, 1 O at 2.202", "move_off_the_site_ang": 0.05, "bader_charge_e": 0.86, "gap_on_a_mesh_that_misses_the_band_edges_eV": 1.9}}, {"height_ang": 10.62, "segregation_energy_eV": {"r2SCAN": 0.0}, "r2SCAN": {"without_the_guest": {"neighbours_ang": "3 O at 1.971, 1 O at 1.979", "bader_charge_e": 1.29}, "neighbours_ang": "3 O at 2.184, 1 O at 2.203", "move_off_the_site_ang": 0.06, "bader_charge_e": 0.86, "gap_on_a_mesh_that_misses_the_band_edges_eV": 1.94}}, {"height_ang": 12.24, "role": "the reference", "stands_at_eV": 0.0, "r2SCAN": {"without_the_guest": {"neighbours_ang": "3 O at 1.971, 1 O at 1.979", "bader_charge_e": 1.29}, "neighbours_ang": "3 O at 2.184, 1 O at 2.202", "move_off_the_site_ang": 0.05, "bader_charge_e": 0.86, "gap_on_a_mesh_that_misses_the_band_edges_eV": 1.94}}], "clean_fault_r2SCAN": {"energy_mJ_per_m2": 522, "expansion_along_the_normal_ang": 0.215, "volume_for_each_site_ang3": 11.92}, "perfect_crystal_r2SCAN": {"space_group": "P6_3mc (186)", "unstrained_cell_to_which_the_indices_refer": {"a_ang": 3.236, "b_ang": 3.236, "c_ang": 5.212, "alpha": 90.0, "beta": 90.0, "gamma": 120.0}, "bulk_modulus_at_fixed_shape_and_sites_GPa": 150, "unstrained_gap_eV": 1.26}, "structures_r2SCAN": {"about": "The atoms are those nearest the guest, in Å from it, with z along the fault's normal.", "cell_ang": [[10.423, 0.0, 0.0], [0.0, 11.208, 0.0], [-2.606, 0.0, 24.482]], "at_a_height_of_0.93_ang": ["Na 0.000 0.000 0.000", "O 0.639 0.894 1.856", "O 0.660 -0.214 -2.074", "O -2.218 -0.077 0.006", "O 0.638 -2.285 -0.063", "Zn -0.055 -2.045 -1.853", "Zn 2.543 0.784 1.619", "Zn -0.067 2.658 1.659", "O 3.183 -0.105 0.011", "Zn 2.569 -0.163 -1.886", "Zn -2.692 0.798 1.614", "Zn -2.670 -0.101 -1.861", "Zn -0.090 -0.149 3.270", "Zn 2.549 -2.082 -0.001", "Zn -2.661 -2.011 0.031", "Zn -0.069 -2.949 1.566", "O -2.035 -2.075 -1.859", "O 0.561 3.517 0.025", "Zn -0.078 0.765 -3.500"], "at_the_reference": ["Na 0.000 0.000 0.000", "O 0.678 -2.075 0.000", "O 0.679 1.027 1.804", "O 0.679 1.027 -1.804", "O -2.202 -0.010 -0.001", "Zn 2.593 0.928 1.624", "Zn 2.594 0.928 -1.624", "Zn 2.594 -1.887 0.000", "O 3.223 -0.009 0.000", "Zn -2.638 0.923 1.617", "Zn -2.638 0.924 -1.618", "Zn -2.637 -1.879 0.000", "Zn -0.017 2.802 -1.638", "Zn -0.017 2.803 1.638", "Zn -0.024 0.003 -3.253", "Zn -0.024 0.003 3.253", "Zn -0.020 -2.826 -1.613", "Zn -0.020 -2.826 1.613"]}, "run_times": ["r²SCAN relaxation of the perfect crystal, in the DFT code (4 atoms): 13 s on 8 vCPUs (AMD EPYC).", "a search of a boundary's structures on the learned potential PET-MAD (60 atoms): 88 s on 16 vCPUs (AMD EPYC).", "r²SCAN relaxation of a fault, with single points of it and of the perfect crystal, in the DFT code (60 atoms): 965 s on 16 vCPUs (Intel Xeon).", "a search of a guest's sites and forms on the learned potential PET-MAD (240 atoms): 154 s on 16 vCPUs (AMD EPYC).", "r²SCAN runs of the wide cell without a guest, in the DFT code, 2 runs (240 atoms): 29 to 194 s each on 16 vCPUs (AMD EPYC, Intel Xeon).", "r²SCAN relaxation and single point of a guest at one site, in the DFT code, 6 runs (240 atoms): 384 to 1,338 s each on 16 vCPUs (AMD EPYC, Intel Xeon).", "HSE06 single points on r²SCAN's structures, in the DFT code (240 atoms): 89 s on one H100.", "PBEsol search for the perfect crystal's volume, in the DFT code (4 atoms): 4 s on 8 vCPUs (AMD EPYC).", "PBEsol single points on r²SCAN's structures, in the DFT code, 3 runs (240 atoms): 229 to 252 s each on 16 vCPUs (AMD EPYC, Intel Xeon 6975P-C)."]}